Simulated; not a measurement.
{"formula": "LaMgCuP2", "space_group": "P3m1", "property": "elastic stiffness", "method": {"name": "r²SCAN, from the stresses under strains of about 1% with the atoms relaxed, at 0 K", "program": "dft", "known_error": "In our tests of r²SCAN on semiconductors and insulators without moments, the bulk modulus was typically 6% from the measured one (167 crystals), and the shear modulus 4%, mostly too high (57)."}, "notes": ["The constants are the independent ones, in Voigt's notation, with x along a and y in the plane of a and b.", "The first three moduli are a polycrystal's, as Hill's means of Reuss's and Voigt's bounds, and they give the sound speeds and the Debye temperature. The hydrostatic bulk modulus is a single crystal's, in the limit of zero pressure. The minimum conductivity is Cahill's estimate of what vibrations alone would carry in the same solid fully disordered, at high temperature, and isn't the crystal's.", "An elastically stable crystal can still have unstable vibrations."], "values": {"bulk_modulus_GPa": 80.2, "shear_modulus_GPa": 46.3, "young_modulus_GPa": 117, "poisson_ratio": 0.26, "elastically_stable": true, "elastic_constants_GPa": {"C11": 149, "C12": 43.0, "C13": 51.4, "C33": 132, "C44": 43.0, "C14": 5.1}, "density_g_per_cm3": 4.65, "hydrostatic_bulk_modulus_GPa": 80.2, "bulk_modulus_bounds_GPa": [80.2, 80.2], "shear_modulus_bounds_GPa": [45.8, 46.8], "universal_anisotropy_index": 0.11, "bulk_over_shear_modulus": 1.73, "young_moduli_along_x_y_z_GPa": [124, 124, 105], "linear_compressibilities_along_x_y_z_per_TPa": [4.02, 4.02, 4.43], "longitudinal_sound_speed_km_per_s": 5.53, "transverse_sound_speed_km_per_s": 3.16, "mean_sound_speed_km_per_s": 3.51, "debye_temperature_K": 381, "minimum_lattice_thermal_conductivity_W_per_m_K": 0.88}, "structure": {"cell": {"a": 4.147, "c": 6.924}, "sites": [["La", "1a", 0, 0, 0], ["Mg", "1b", "1/3", "2/3", 0.4027], ["Cu", "1c", "2/3", "1/3", 0.6588], ["P", "1b", "1/3", "2/3", 0.7597], ["P", "1c", "2/3", "1/3", 0.2787]], "relaxed_in": "r²SCAN", "starting_structure": "a guess, made by putting other elements into another crystal's structure, and relaxing or resizing it with learned potentials"}, "ground_state": {"method": "r²SCAN", "program": "dft", "energy_above_hull_meV_per_atom": 0, "magnetic_order": "none"}, "notes_on_the_results": {"notes": ["The remaining notes are on the crystal's structure and ground state.", "At its size, the gap in r²SCAN is typically 20 to 40% too narrow, by our tests, and can be under half the real one."]}, "run_times": {"this_property": ["r²SCAN relaxation in a fixed cell for the elastic constants, 4 runs (5 atoms, 600 k-points): from 18 s (4 steps) to 24 s (5 steps) on 16 vCPUs (AMD EPYC), summing to 83 s.", "r²SCAN relaxation in a fixed cell for the elastic constants (5 atoms, 600 k-points, 1 step): 12 s on 4 vCPUs (AMD EPYC).", "Together these used 23 vCPU-minutes."]}}